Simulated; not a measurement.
{"series": "On fluorides and fluorinated surfaces, a metal atom takes 2 py", "what_changes": "the surface", "about": "These values are gathered from the members' own records, and the series may have further members that aren't given here. A pair of members is compared in the methods that have both. The methods disagree on it if two put it in opposite orders, each by more than any stated margin, and it's otherwise too close to tell if one is within that margin. Signs are counted likewise. A percentage is null where the mean size is within the margin. Agreement between methods doesn't show that they're right.", "quantities": [{"quantity": "the energy to take up the last ligand, in eV", "methods_and_checks": ["A model of a step in thermal atomic layer etching. Materials and reagents are varied systematically, so this pair needn't be a known or workable etch. Each value is the energy of its equation's right side less the left, so a large positive one is a very unfavourable step. What isn't in square brackets is a gas. Each gas is the one written molecule, though some would condense or form dimers, as those of Al and Ga do strongly. Plane-wave PAW DFT, with no zero-point terms. Learned potentials proposed the structures, r²SCAN+rVV10 converged them, and any other method is a single point on those. RPBE has no dispersion term, so can put a state that dispersion binds, as it does a large adsorbed molecule, far too high. This sort of step hasn't been checked against measurements on surfaces. With two or more ligands on the atom, one search alone can miss a far lower form. "], "members": [{"member": "BaF₂(111)", "note": "[Ba with 1 py] + pyridine → [Ba with 2 py]. py is pyridine.", "r²SCAN+rVV10": -0.52, "HSE06-D3(BJ)": -0.55, "rev-vdW-DF2": -0.41, "RPBE": 0.28, "ωB97M-V": -0.53}, {"member": "CaF₂(111)", "note": "One of its states wasn't found as a sound minimum, though it may have one."}, {"member": "CdF₂(111)", "note": "One of its states wasn't found as a sound minimum, though it may have one."}, {"member": "GaF₃(01-12) at its fivefold site", "note": "[Ga with 1 py] + pyridine → [Ga with 2 py]. In r²SCAN+rVV10 the last py's uptake costs energy. Only forms that hold it on this Ga atom were counted, so that state may be a forced one, whose energy includes the cost of opening the site, or a lower form was missed. The bonds that tie the atom to the surface fall from 5 to 4. py is pyridine. By a learned potential, the surface with 2 py on its Ga atom is metastable by about 2.3 eV.", "r²SCAN+rVV10": 0.23, "HSE06-D3(BJ)": 0.22, "RPBE": 0.68, "ωB97M-V": 0.21}, {"member": "HfF₄(100)", "note": "[Hf with 1 py] + pyridine → [Hf with 2 py]. py is pyridine.", "r²SCAN+rVV10": -1.2, "HSE06-D3(BJ)": -1.01, "ωB97M-V": -1.29}, {"member": "HfF₄(100) with one added HfF₄ unit", "note": "[Hf with 1 py] + pyridine → [Hf with 2 py]. It starts from a rebuilt surface, 0.09 eV below the prepared one in r²SCAN+rVV10, in which the Hf atom has 6 F as neighbours. HSE06-D3(BJ), rev-vdW-DF2 and above all RPBE put the prepared surface below the rebuilt one, which shifts their values wherever only one side is rebuilt. With 1 py, 1 of the surface's own F has gone to a new site, and that state's energy includes this, on which the methods can differ much. With 2 py, 1 of the surface's own F has gone to a new site, and that state's energy includes this, on which the methods can differ much. py is pyridine.", "r²SCAN+rVV10": -1.62, "HSE06-D3(BJ)": -1.58, "rev-vdW-DF2": -1.45, "RPBE": -0.59, "ωB97M-V": -1.69}, {"member": "InF₃(01-12)", "note": "[In with 1 py] + pyridine → [In with 2 py]. With 2 py, 2 of the surface's own F have gone to new sites, and that state's energy includes this, on which the methods can differ much. py is pyridine. By a learned potential, the surface with 2 py on its In atom is metastable by about 0.7 eV.", "r²SCAN+rVV10": -0.82, "HSE06-D3(BJ)": -0.96, "rev-vdW-DF2": -0.87, "RPBE": -0.42, "ωB97M-V": -0.84}, {"member": "LaF₃(0001)", "note": "[La with 1 py] + pyridine → [La with 2 py]. With 2 py, 2 of the surface's own F have gone to new sites, and that state's energy includes this, on which the methods can differ much. py is pyridine. By a learned potential, the surface with 2 py on its La atom is metastable by about 1.1 eV.", "r²SCAN+rVV10": 0.04, "HSE06-D3(BJ)": -0.04, "rev-vdW-DF2": 0.08, "RPBE": 1.06, "ωB97M-V": 0.02}, {"member": "LiF(100)", "note": "One of its states wasn't found as a sound minimum, though it may have one."}, {"member": "MgF₂(110)", "note": "One of its states wasn't found as a sound minimum, though it may have one."}, {"member": "NiF₂(110)", "note": "[Ni with 1 py] + pyridine → [Ni with 2 py]. py is pyridine. By DFT, the surface with 2 py on its Ni atom is metastable by about 1.4 eV. HSE06-D3(BJ) and rev-vdW-DF2 are less sure here. Its own record lists a doubt.", "HSE06-D3(BJ)": -0.37, "rev-vdW-DF2": -0.5, "ωB97M-V": -0.46}, {"member": "ScF₃(100) at its fivefold site", "note": "[Sc with 1 py] + pyridine → [Sc with 2 py]. py is pyridine. By a learned potential, the surface with 2 py on its Sc atom is metastable by about 1.2 eV. Its own record lists a doubt.", "r²SCAN+rVV10": -0.45, "HSE06-D3(BJ)": -0.21, "rev-vdW-DF2": -0.23, "RPBE": 0.98}, {"member": "ScF₃(100) at its sixfold site", "note": "[Sc with 1 py] + pyridine → [Sc with 2 py]. With 1 py, 1 of the surface's own F has gone to a new site, and that state's energy includes this, on which the methods can differ much. With 2 py, 1 of the surface's own F has gone to a new site, and that state's energy includes this, on which the methods can differ much. py is pyridine. By a learned potential, the surface with 2 py on its Sc atom is metastable by about 0.6 eV. Its own record lists a doubt.", "r²SCAN+rVV10": -1.29, "HSE06-D3(BJ)": -1.2, "rev-vdW-DF2": -1.04, "ωB97M-V": -1.28}, {"member": "SnF₄(001)", "note": "[Sn with 1 py] + pyridine → [Sn with 2 py]. py is pyridine. By a learned potential, the surface with 2 py on its Sn atom is metastable by about 0.2 eV.", "r²SCAN+rVV10": -0.81, "HSE06-D3(BJ)": -0.66, "rev-vdW-DF2": -0.68, "ωB97M-V": -0.77}, {"member": "SrF₂(111)", "note": "[Sr with 1 py] + pyridine → [Sr with 2 py]. py is pyridine. By a learned potential, the surface with 2 py on its Sr atom is metastable by about 0.4 eV. Its own record lists a doubt.", "HSE06-D3(BJ)": -0.39, "rev-vdW-DF2": -0.23, "RPBE": 0.65}, {"member": "YF₃(010)", "note": "One of its states wasn't found as a sound minimum, though it may have one."}, {"member": "ZnF₂(110)", "note": "[Zn with 1 py] + pyridine → [Zn with 2 py]. py is pyridine. By a learned potential, the surface with 2 py on its Zn atom is metastable by about 0.8 eV.", "r²SCAN+rVV10": -0.59, "HSE06-D3(BJ)": -0.56, "rev-vdW-DF2": -0.59, "RPBE": 0.21, "ωB97M-V": -0.68}, {"member": "amorphous AlF₃", "note": "[Al with 1 py] + pyridine → [Al with 2 py]. With 1 py, 1 of the surface's own F has gone to a new site, and that state's energy includes this, on which the methods can differ much. With 2 py, 1 of the surface's own F has gone to a new site, and that state's energy includes this, on which the methods can differ much. py is pyridine. By a learned potential, the surface with 2 py on its Al atom is metastable by about 0.3 eV. Its own record lists a doubt.", "r²SCAN+rVV10": -1.31, "HSE06-D3(BJ)": -1.26, "rev-vdW-DF2": -1.23, "RPBE": -0.35, "ωB97M-V": -1.33}, {"member": "amorphous AlOF", "note": "[Al with 1 py] + pyridine → [Al with 2 py]. It starts from a rebuilt surface, 0.21 eV below the prepared one in r²SCAN+rVV10, in which the Al atom has 4 F and 2 O as neighbours. An O and an F have also traded sites about 5 Å from that atom, which gives 0.05 eV of that gain. With 1 py, 1 of the surface's own O has changed site. That state's energy includes this, on which the methods can differ much. With 2 py, 2 of the surface's own O have changed site. That state's energy includes this, on which the methods can differ much. With 2 py, the Al atom has moved 2.0 Å from its place in the rebuilt surface, and is already partly removed. In r²SCAN+rVV10 the last py's uptake costs energy. Only forms that hold it on this Al atom were counted, so that state may be a forced one, whose energy includes the cost of opening the site, or a lower form was missed. The bonds that tie the atom to the surface fall from 5 to 4. py is pyridine. By a learned potential, the surface with 2 py on its Al atom is metastable by about 2.1 eV. Its own record lists a doubt.", "r²SCAN+rVV10": 0.4, "HSE06-D3(BJ)": 0.42, "rev-vdW-DF2": 0.18, "ωB97M-V": 0.41}, {"member": "amorphous Al₂O₃ with 7.2 F per nm²", "note": "[Al with 1 py] + pyridine → [Al with 2 py]. With 1 py, 1 of the surface's own F has gone to a new site, and that state's energy includes this, on which the methods can differ much. With 2 py, 1 of the surface's own F has gone to a new site, and that state's energy includes this, on which the methods can differ much. py is pyridine. By a learned potential, the surface with 2 py on its Al atom is metastable by about 0.5 eV. The whole face can rebuild to a lower form. Its own record lists a doubt.", "r²SCAN+rVV10": -0.77, "rev-vdW-DF2": -0.7, "RPBE": 0.21, "ωB97M-V": -0.81}, {"member": "amorphous HfF₄", "note": "[Hf with 1 py] + pyridine → [Hf with 2 py]. py is pyridine. By a learned potential, the surface with 2 py on its Hf atom is metastable by about 0.3 eV. Its own record lists a doubt.", "r²SCAN+rVV10": -1.03, "HSE06-D3(BJ)": -0.96, "rev-vdW-DF2": -0.84, "RPBE": 0.22, "ωB97M-V": -1.05}, {"member": "amorphous HfOF₂", "note": "[Hf with 1 py] + pyridine → [Hf with 2 py]. It starts from a rebuilt surface, 0.24 eV below the prepared one in r²SCAN+rVV10, in which the Hf atom has moved 2.1 Å and has 6 F and 1 O as neighbours. With 1 py, 1 of the surface's own F has gone to a new site, and that state's energy includes this, on which the methods can differ much. With 2 py, 1 of the surface's own F has gone to a new site, and that state's energy includes this, on which the methods can differ much. py is pyridine. Its own record lists a doubt.", "r²SCAN+rVV10": -1.44, "HSE06-D3(BJ)": -1.45, "rev-vdW-DF2": -1.32, "ωB97M-V": -1.51}, {"member": "amorphous HfO₂ with 6.7 F per nm²", "note": "[Hf with 1 py] + pyridine → [Hf with 2 py]. It starts from a rebuilt surface, 0.21 eV below the prepared one in r²SCAN+rVV10, in which the Hf atom has 5 F and 1 O as neighbours. An O and an F beside that atom have traded sites. With 1 py, 1 of the surface's own O has changed site. That state's energy includes this, on which the methods can differ much. With 2 py, 1 of the surface's own O has changed site. That state's energy includes this, on which the methods can differ much. py is pyridine. By a learned potential, the surface with 2 py on its Hf atom is metastable by about 0.3 eV. The whole face can rebuild to a lower form. Its own record lists a doubt.", "r²SCAN+rVV10": -1.15, "HSE06-D3(BJ)": -1.2, "rev-vdW-DF2": -1.1, "RPBE": -0.54}, {"member": "amorphous ZrF₄", "note": "[Zr with 1 py] + pyridine → [Zr with 2 py]. py is pyridine. Its own record lists a doubt.", "r²SCAN+rVV10": -1.53, "HSE06-D3(BJ)": -1.61, "rev-vdW-DF2": -1.37, "RPBE": -0.41, "ωB97M-V": -1.56}, {"member": "fluorinated bixbyite In₂O₃(111), with 3.4 F per nm²", "note": "One of its states wasn't found as a sound minimum, though it may have one."}, {"member": "fluorinated bixbyite Y₂O₃(111), with 3.1 F per nm²", "note": "One of its states wasn't found as a sound minimum, though it may have one."}, {"member": "fluorinated monoclinic HfO₂(-111), with 18.3 F per nm²", "note": "[Hf with 1 py] + pyridine → [Hf with 2 py]. It starts from a rebuilt surface, 1.19 eV below the prepared one in r²SCAN+rVV10, in which the Hf atom has already come out onto the surface, 6.3 Å from its site, and has 6 F as neighbours. An O and an F have also traded sites 8 Å from that atom, which gives 0.2 eV of that gain. With 1 py, 1 of the surface's own O has changed site. That state's energy includes this, on which the methods can differ much. With 1 py, the Hf atom has moved 6.7 Å from its place in the rebuilt surface. With 2 py, 1 of the surface's own O has changed site. That state's energy includes this, on which the methods can differ much. py is pyridine. The whole face can rebuild to a lower form. Its own record lists a doubt.", "r²SCAN+rVV10": -1.5, "HSE06-D3(BJ)": -1.52, "rev-vdW-DF2": -1.27, "RPBE": -0.27, "ωB97M-V": -1.43}, {"member": "fluorinated monoclinic ZrO₂(-111), with 18.0 F per nm²", "note": "[Zr with 1 py] + pyridine → [Zr with 2 py]. It starts from a rebuilt surface, 0.85 eV below the prepared one in r²SCAN+rVV10, in which the Zr atom has already come out onto the surface, 6.4 Å from its site, and has 6 F as neighbours. An O and an F have also traded sites 8 Å from that atom, which gives 0.2 eV of that gain. With 1 py, 1 of the surface's own O has changed site. That state's energy includes this, on which the methods can differ much. With 1 py, the Zr atom has moved 6.8 Å from its place in the rebuilt surface. With 2 py, 1 of the surface's own O has changed site. That state's energy includes this, on which the methods can differ much. py is pyridine. The whole face can rebuild to a lower form. Its own record lists a doubt.", "r²SCAN+rVV10": -1.49, "HSE06-D3(BJ)": -1.57, "rev-vdW-DF2": -1.3, "ωB97M-V": -1.46}, {"member": "fluorinated rutile SnO₂(110), with 9.3 F per nm²", "note": "One of its states wasn't found as a sound minimum, though it may have one."}, {"member": "fluorinated wurtzite ZnO(10-10), with 11.9 F per nm²", "note": "[Zn with 1 py] + pyridine → [Zn with 2 py]. With 1 py, 1 of the surface's own O has changed site. That state's energy includes this, on which the methods can differ much. With 1 py, the Zn atom has moved 4.6 Å from its site, and is already partly removed. With 2 py, 1 of the surface's own O has changed site. That state's energy includes this, on which the methods can differ much. With 2 py, the Zn atom has moved 3.9 Å from its site, and is already partly removed. py is pyridine. The whole face can rebuild to a lower form. Its own record lists a doubt.", "r²SCAN+rVV10": -1.53, "HSE06-D3(BJ)": -1.45, "rev-vdW-DF2": -1.33, "ωB97M-V": -1.47}, {"member": "fluorinated α-Al₂O₃(0001), with 10.2 F per nm²", "note": "[Al with 1 py] + pyridine → [Al with 2 py]. It starts from a rebuilt surface, 0.97 eV below the prepared one in r²SCAN+rVV10, in which the Al atom has moved 5.5 Å and has 3 F and 3 O as neighbours. With 1 py, 1 of the surface's own F has gone to a new site, and that state's energy includes this, on which the methods can differ much. py is pyridine. By a learned potential, the surface with 2 py on its Al atom is metastable by about 0.7 eV. Its own record lists a doubt.", "r²SCAN+rVV10": -0.84, "HSE06-D3(BJ)": -0.86, "rev-vdW-DF2": -0.7, "ωB97M-V": -0.89}, {"member": "fluorinated α-Al₂O₃(0001), with 15.3 F per nm²", "note": "One of its states wasn't found as a sound minimum, though it may have one."}, {"member": "fluorinated β-Ga₂O₃(010), with 11.6 F per nm²", "note": "[Ga with 1 py] + pyridine → [Ga with 2 py]. With 2 py, 2 of the surface's own F have gone to new sites, and that state's energy includes this, on which the methods can differ much. py is pyridine. By a learned potential, the surface with 2 py on its Ga atom is metastable by about 1.5 eV. The whole face can rebuild to a lower form. Its own record lists a doubt.", "HSE06-D3(BJ)": -0.46, "rev-vdW-DF2": -0.37, "RPBE": 0.13}, {"member": "α-AlF₃(01-12) at its fivefold site", "note": "[Al with 1 py] + pyridine → [Al with 2 py]. In r²SCAN+rVV10 the last py's uptake costs energy. Only forms that hold it on this Al atom were counted, so that state may be a forced one, whose energy includes the cost of opening the site, or a lower form was missed. The bonds that tie the atom to the surface fall from 5 to 4. py is pyridine. By a learned potential, the surface with 2 py on its Al atom is metastable by about 2.7 eV.", "r²SCAN+rVV10": 0.77, "HSE06-D3(BJ)": 0.79, "rev-vdW-DF2": 0.68, "RPBE": 1.36, "ωB97M-V": 0.75}, {"member": "α-AlF₃(01-12) at its sixfold site", "note": "[Al with 1 py] + pyridine → [Al with 2 py]. With 1 py, 1 of the surface's own F has gone to a new site, and that state's energy includes this, on which the methods can differ much. With 2 py, the Al atom has moved 2.8 Å from its site, and is already partly removed. py is pyridine. By a learned potential, the surface with 2 py on its Al atom is metastable by about 1.4 eV.", "r²SCAN+rVV10": -0.52, "HSE06-D3(BJ)": -0.55, "rev-vdW-DF2": -0.61, "RPBE": -0.27, "ωB97M-V": -0.54}, {"member": "α-AlF₃(01-12) with one added AlF₃ unit", "note": "[Al with 1 py] + pyridine → [Al with 2 py]. With 2 py, 1 of the surface's own F has gone to a new site, and that state's energy includes this, on which the methods can differ much. py is pyridine. By a learned potential, the surface with 1 py on its Al atom is metastable by about 0.8 eV. Its own record lists a doubt.", "r²SCAN+rVV10": -1.79, "HSE06-D3(BJ)": -1.93, "rev-vdW-DF2": -1.75, "ωB97M-V": -1.81}, {"member": "α-AlF₃(11-20)", "note": "[Al with 1 py] + pyridine → [Al with 2 py]. py is pyridine. By a learned potential, the surface with 2 py on its Al atom is metastable by about 0.3 eV.", "r²SCAN+rVV10": -1.59, "HSE06-D3(BJ)": -1.48, "rev-vdW-DF2": -1.33, "RPBE": -0.04, "ωB97M-V": -1.58}, {"member": "β-PbF₂(111)", "note": "[Pb with 1 py] + pyridine → [Pb with 2 py]. With 2 py, 1 of the surface's own F has gone to a new site, and that state's energy includes this, on which the methods can differ much. py is pyridine. By a learned potential, the surface with 2 py on its Pb atom is metastable by about 0.2 eV. The whole face can rebuild to a lower form. Its own record lists a doubt.", "r²SCAN+rVV10": -0.77, "rev-vdW-DF2": -0.16, "RPBE": 1.34, "ωB97M-V": -0.8}, {"member": "β-ZrF₄(-111)", "note": "[Zr with 1 py] + pyridine → [Zr with 2 py]. With 2 py, 1 of the surface's own F has gone to a new site, and that state's energy includes this, on which the methods can differ much. py is pyridine. By a learned potential, the surface with 2 py on its Zr atom is metastable by about 0.3 eV.", "r²SCAN+rVV10": -1.11, "HSE06-D3(BJ)": -1.03, "rev-vdW-DF2": -0.9, "RPBE": 0.27, "ωB97M-V": -1.16}, {"member": "β-ZrF₄(100)", "note": "[Zr with 1 py] + pyridine → [Zr with 2 py]. py is pyridine.", "r²SCAN+rVV10": -1.16, "HSE06-D3(BJ)": -0.93, "rev-vdW-DF2": -0.87, "RPBE": 0.39, "ωB97M-V": -1.18}, {"member": "β-ZrF₄(100) with one added ZrF₄ unit", "note": "[Zr with 1 py] + pyridine → [Zr with 2 py]. It starts from a rebuilt surface, 0.06 eV below the prepared one in r²SCAN+rVV10, in which the Zr atom has 6 F as neighbours. HSE06-D3(BJ), rev-vdW-DF2 and above all RPBE put the prepared surface below the rebuilt one, which shifts their values wherever only one side is rebuilt. With 1 py, 1 of the surface's own F has gone to a new site, and that state's energy includes this, on which the methods can differ much. With 2 py, 1 of the surface's own F has gone to a new site, and that state's energy includes this, on which the methods can differ much. py is pyridine.", "r²SCAN+rVV10": -1.57, "HSE06-D3(BJ)": -1.35, "rev-vdW-DF2": -1.17, "ωB97M-V": -1.55}]}, {"quantity": "the energy for the atom to leave with its ligands, in eV", "methods_and_checks": ["A model of a step in thermal atomic layer etching. Materials and reagents are varied systematically, so this pair needn't be a known or workable etch. Each value is the energy of its equation's right side less the left, so a large positive one is a very unfavourable step. What isn't in square brackets is a gas. Each gas is the one written molecule, though some would condense or form dimers, as those of Al and Ga do strongly. Plane-wave PAW DFT, with no zero-point terms. Learned potentials proposed the structures, r²SCAN+rVV10 converged them, and any other method is a single point on those. RPBE has no dispersion term, so can put a state that dispersion binds, as it does a large adsorbed molecule, far too high. This sort of step hasn't been checked against measurements on surfaces. With two or more ligands on the atom, one search alone can miss a far lower form. "], "members": [{"member": "BaF₂(111)", "note": "[Ba with 2 py] → [vacancy] + BaF₂(py)₂.", "r²SCAN+rVV10": 5.62, "HSE06-D3(BJ)": 5.65, "rev-vdW-DF2": 5.04, "RPBE": 3.2, "ωB97M-V": 5.81}, {"member": "CaF₂(111)", "note": "One of its states wasn't found as a sound minimum, though it may have one."}, {"member": "CdF₂(111)", "note": "One of its states wasn't found as a sound minimum, though it may have one."}, {"member": "GaF₃(01-12) at its fivefold site", "note": "[Ga with 2 py] → [vacancy] + GaF₃(py)₂. In r²SCAN+rVV10 the last py's uptake costs energy. Only forms that hold it on this Ga atom were counted, so that state may be a forced one, whose energy includes the cost of opening the site, or a lower form was missed. The bonds that tie the atom to the surface fall from 5 to 4. By a learned potential, the surface with 2 py on its Ga atom is metastable by about 2.3 eV. In r²SCAN+rVV10 the vacancy can heal by 1.1 eV.", "r²SCAN+rVV10": 4.02, "HSE06-D3(BJ)": 3.56, "rev-vdW-DF2": 3.19, "RPBE": 0.9, "ωB97M-V": 3.92}, {"member": "HfF₄(100)", "note": "[Hf with 2 py] → [vacancy] + HfF₄(py)₂.", "r²SCAN+rVV10": 4.5, "HSE06-D3(BJ)": 3.93, "rev-vdW-DF2": 3.27, "ωB97M-V": 4.63}, {"member": "HfF₄(100) with one added HfF₄ unit", "note": "[Hf with 2 py] → [vacancy] + HfF₄(py)₂. It starts from a rebuilt surface, 0.09 eV below the prepared one in r²SCAN+rVV10, in which the Hf atom has 6 F as neighbours. HSE06-D3(BJ), rev-vdW-DF2 and above all RPBE put the prepared surface below the rebuilt one, which shifts their values wherever only one side is rebuilt. With 2 py, 1 of the surface's own F has gone to a new site, and that state's energy includes this, on which the methods can differ much.", "r²SCAN+rVV10": 3.3, "HSE06-D3(BJ)": 2.84, "rev-vdW-DF2": 2.35, "RPBE": -0.28, "ωB97M-V": 3.33}, {"member": "InF₃(01-12)", "note": "[In with 2 py] → [vacancy] + InF₃(py)₂. With 2 py, 2 of the surface's own F have gone to new sites, and that state's energy includes this, on which the methods can differ much. By a learned potential, the surface with 2 py on its In atom is metastable by about 0.7 eV.", "r²SCAN+rVV10": 4.04, "HSE06-D3(BJ)": 3.81, "rev-vdW-DF2": 3.28, "RPBE": 1.39, "ωB97M-V": 3.93}, {"member": "LaF₃(0001)", "note": "[La with 2 py] → [vacancy] + LaF₃(py)₂. With 2 py, 2 of the surface's own F have gone to new sites, and that state's energy includes this, on which the methods can differ much. By a learned potential, the surface with 2 py on its La atom is metastable by about 1.1 eV.", "r²SCAN+rVV10": 5.24, "HSE06-D3(BJ)": 4.93, "rev-vdW-DF2": 4.23, "RPBE": 0.85, "ωB97M-V": 5.43}, {"member": "LiF(100)", "note": "One of its states wasn't found as a sound minimum, though it may have one."}, {"member": "MgF₂(110)", "note": "One of its states wasn't found as a sound minimum, though it may have one."}, {"member": "NiF₂(110)", "note": "[Ni with 2 py] → [vacancy] + NiF₂(py)₂. In r²SCAN+rVV10 another spin of NiF₂(py)₂ lies within 0.3 eV, which the other methods didn't calculate and may prefer. The Ni ion's spin changes, on which methods differ much. By DFT, the surface with 2 py on its Ni atom is metastable by about 1.4 eV. In r²SCAN+rVV10 the vacancy can heal by 0.9 eV. HSE06-D3(BJ) and rev-vdW-DF2 are less sure here. Its own record lists a doubt.", "r²SCAN+rVV10": 5.0, "HSE06-D3(BJ)": 4.74, "rev-vdW-DF2": 3.35, "RPBE": 1.28, "ωB97M-V": 5.26}, {"member": "ScF₃(100) at its fivefold site", "note": "[Sc with 2 py] → [vacancy] + ScF₃(py)₂. By a learned potential, the surface with 2 py on its Sc atom is metastable by about 1.2 eV. In r²SCAN+rVV10 the vacancy can heal by 0.5 eV. Its own record lists a doubt.", "r²SCAN+rVV10": 4.62, "HSE06-D3(BJ)": 4.93, "rev-vdW-DF2": 4.16, "RPBE": 2.66, "ωB97M-V": 4.73}, {"member": "ScF₃(100) at its sixfold site", "note": "[Sc with 2 py] → [vacancy] + ScF₃(py)₂. With 2 py, 1 of the surface's own F has gone to a new site, and that state's energy includes this, on which the methods can differ much. By a learned potential, the surface with 2 py on its Sc atom is metastable by about 0.6 eV. Its own record lists a doubt.", "r²SCAN+rVV10": 4.61, "HSE06-D3(BJ)": 5.03, "rev-vdW-DF2": 4.11, "RPBE": 2.4, "ωB97M-V": 4.67}, {"member": "SnF₄(001)", "note": "[Sn with 2 py] → [vacancy] + SnF₄(py)₂. By a learned potential, the surface with 2 py on its Sn atom is metastable by about 0.2 eV.", "r²SCAN+rVV10": 4.5, "HSE06-D3(BJ)": 3.85, "rev-vdW-DF2": 3.5, "RPBE": 0.68, "ωB97M-V": 4.31}, {"member": "SrF₂(111)", "note": "[Sr with 2 py] → [vacancy] + SrF₂(py)₂. By a learned potential, the surface with 2 py on its Sr atom is metastable by about 0.4 eV. Its own record lists a doubt.", "r²SCAN+rVV10": 5.97, "HSE06-D3(BJ)": 5.9, "rev-vdW-DF2": 5.27, "RPBE": 3.2, "ωB97M-V": 6.02}, {"member": "YF₃(010)", "note": "One of its states wasn't found as a sound minimum, though it may have one."}, {"member": "ZnF₂(110)", "note": "[Zn with 2 py] → [vacancy] + ZnF₂(py)₂. By a learned potential, the surface with 2 py on its Zn atom is metastable by about 0.8 eV. In r²SCAN+rVV10 the vacancy can heal by 0.7 eV.", "r²SCAN+rVV10": 4.18, "HSE06-D3(BJ)": 3.73, "rev-vdW-DF2": 3.36, "RPBE": 1.08, "ωB97M-V": 4.13}, {"member": "amorphous AlF₃", "note": "[Al with 2 py] → [vacancy] + AlF₃(py)₂. With 2 py, 1 of the surface's own F has gone to a new site, and that state's energy includes this, on which the methods can differ much. By a learned potential, the surface with 2 py on its Al atom is metastable by about 0.3 eV. Its own record lists a doubt.", "r²SCAN+rVV10": 4.48, "HSE06-D3(BJ)": 4.07, "rev-vdW-DF2": 3.81, "RPBE": 1.65, "ωB97M-V": 4.4}, {"member": "amorphous AlOF", "note": "[Al with 2 py] → [vacancy] + AlF₃(py)₂. It starts from a rebuilt surface, 0.21 eV below the prepared one in r²SCAN+rVV10, in which the Al atom has 4 F and 2 O as neighbours. An O and an F have also traded sites about 5 Å from that atom, which gives 0.05 eV of that gain. With 2 py, 2 of the surface's own O have changed site. That state's energy includes this, on which the methods can differ much. With 2 py, the Al atom has moved 2.0 Å from its place in the rebuilt surface, and is already partly removed. In r²SCAN+rVV10 the last py's uptake costs energy. Only forms that hold it on this Al atom were counted, so that state may be a forced one, whose energy includes the cost of opening the site, or a lower form was missed. The bonds that tie the atom to the surface fall from 5 to 4. Around the vacancy, 1 of the surface's own O has changed site. That state's energy includes this, on which the methods can differ much. By a learned potential, the surface with 2 py on its Al atom is metastable by about 2.1 eV. In r²SCAN+rVV10 the vacancy can heal by 0.8 eV. Its own record lists a doubt.", "r²SCAN+rVV10": 3.86, "HSE06-D3(BJ)": 3.67, "rev-vdW-DF2": 3.2, "ωB97M-V": 3.79}, {"member": "amorphous Al₂O₃ with 7.2 F per nm²", "note": "[Al with 2 py] → [vacancy] + AlF₃(py)₂. With 2 py, 1 of the surface's own F has gone to a new site, and that state's energy includes this, on which the methods can differ much. By a learned potential, the surface with 2 py on its Al atom is metastable by about 0.5 eV. The whole face can rebuild to a lower form. Its own record lists a doubt.", "r²SCAN+rVV10": 3.13, "HSE06-D3(BJ)": 3.16, "rev-vdW-DF2": 2.65, "RPBE": 0.57, "ωB97M-V": 3.14}, {"member": "amorphous HfF₄", "note": "[Hf with 2 py] → [vacancy] + HfF₄(py)₂. By a learned potential, the surface with 2 py on its Hf atom is metastable by about 0.3 eV. Its own record lists a doubt.", "r²SCAN+rVV10": 3.6, "HSE06-D3(BJ)": 3.33, "rev-vdW-DF2": 2.68, "RPBE": 0.08, "ωB97M-V": 3.66}, {"member": "amorphous HfOF₂", "note": "[Hf with 2 py] → [vacancy] + HfF₄(py)₂. It starts from a rebuilt surface, 0.24 eV below the prepared one in r²SCAN+rVV10, in which the Hf atom has moved 2.1 Å and has 6 F and 1 O as neighbours. With 2 py, 1 of the surface's own F has gone to a new site, and that state's energy includes this, on which the methods can differ much. Its own record lists a doubt.", "r²SCAN+rVV10": 3.95, "HSE06-D3(BJ)": 3.49, "rev-vdW-DF2": 2.94, "RPBE": -0.03, "ωB97M-V": 4.07}, {"member": "amorphous HfO₂ with 6.7 F per nm²", "note": "[Hf with 2 py] → [vacancy] + HfF₄(py)₂. It starts from a rebuilt surface, 0.21 eV below the prepared one in r²SCAN+rVV10, in which the Hf atom has 5 F and 1 O as neighbours. An O and an F beside that atom have traded sites. With 2 py, 1 of the surface's own O has changed site. That state's energy includes this, on which the methods can differ much. Around the vacancy, 1 of the surface's own O has changed site. That state's energy includes this, on which the methods can differ much. By a learned potential, the surface with 2 py on its Hf atom is metastable by about 0.3 eV. The whole face can rebuild to a lower form. Its own record lists a doubt.", "r²SCAN+rVV10": 4.55, "HSE06-D3(BJ)": 4.35, "rev-vdW-DF2": 3.57, "RPBE": 0.98, "ωB97M-V": 4.69}, {"member": "amorphous ZrF₄", "note": "[Zr with 2 py] → [vacancy] + ZrF₄(py)₂. Its own record lists a doubt.", "r²SCAN+rVV10": 3.97, "HSE06-D3(BJ)": 3.84, "rev-vdW-DF2": 3.24, "ωB97M-V": 3.97}, {"member": "fluorinated bixbyite In₂O₃(111), with 3.4 F per nm²", "note": "One of its states wasn't found as a sound minimum, though it may have one."}, {"member": "fluorinated bixbyite Y₂O₃(111), with 3.1 F per nm²", "note": "One of its states wasn't found as a sound minimum, though it may have one."}, {"member": "fluorinated monoclinic HfO₂(-111), with 18.3 F per nm²", "note": "[Hf with 2 py] → [vacancy] + HfF₄(py)₂. It starts from a rebuilt surface, 1.19 eV below the prepared one in r²SCAN+rVV10, in which the Hf atom has already come out onto the surface, 6.3 Å from its site, and has 6 F as neighbours. An O and an F have also traded sites 8 Å from that atom, which gives 0.2 eV of that gain. With 2 py, 1 of the surface's own O has changed site. That state's energy includes this, on which the methods can differ much. The whole face can rebuild to a lower form. Its own record lists a doubt.", "r²SCAN+rVV10": 4.1, "HSE06-D3(BJ)": 4.0, "rev-vdW-DF2": 3.17, "RPBE": 0.25, "ωB97M-V": 4.18}, {"member": "fluorinated monoclinic ZrO₂(-111), with 18.0 F per nm²", "note": "[Zr with 2 py] → [vacancy] + ZrF₄(py)₂. It starts from a rebuilt surface, 0.85 eV below the prepared one in r²SCAN+rVV10, in which the Zr atom has already come out onto the surface, 6.4 Å from its site, and has 6 F as neighbours. An O and an F have also traded sites 8 Å from that atom, which gives 0.2 eV of that gain. With 2 py, 1 of the surface's own O has changed site. That state's energy includes this, on which the methods can differ much. The whole face can rebuild to a lower form. Its own record lists a doubt.", "r²SCAN+rVV10": 3.96, "HSE06-D3(BJ)": 4.01, "rev-vdW-DF2": 3.17, "ωB97M-V": 4.1}, {"member": "fluorinated rutile SnO₂(110), with 9.3 F per nm²", "note": "One of its states wasn't found as a sound minimum, though it may have one."}, {"member": "fluorinated wurtzite ZnO(10-10), with 11.9 F per nm²", "note": "[Zn with 2 py] → [vacancy] + ZnF₂(py)₂. With 2 py, 1 of the surface's own O has changed site. That state's energy includes this, on which the methods can differ much. With 2 py, the Zn atom has moved 3.9 Å from its site, and is already partly removed. Around the vacancy, 1 of the surface's own O has changed site. That state's energy includes this, on which the methods can differ much. The whole face can rebuild to a lower form. Its own record lists a doubt.", "r²SCAN+rVV10": 3.95, "HSE06-D3(BJ)": 3.54, "rev-vdW-DF2": 3.1, "ωB97M-V": 3.85}, {"member": "fluorinated α-Al₂O₃(0001), with 10.2 F per nm²", "note": "[Al with 2 py] → [vacancy] + AlF₃(py)₂. It starts from a rebuilt surface, 0.97 eV below the prepared one in r²SCAN+rVV10, in which the Al atom has moved 5.5 Å and has 3 F and 3 O as neighbours. By a learned potential, the surface with 2 py on its Al atom is metastable by about 0.7 eV. Its own record lists a doubt.", "r²SCAN+rVV10": 4.59, "HSE06-D3(BJ)": 4.65, "rev-vdW-DF2": 4.05, "RPBE": 1.85, "ωB97M-V": 4.59}, {"member": "fluorinated α-Al₂O₃(0001), with 15.3 F per nm²", "note": "One of its states wasn't found as a sound minimum, though it may have one."}, {"member": "fluorinated β-Ga₂O₃(010), with 11.6 F per nm²", "note": "[Ga with 2 py] → [vacancy] + GaF₃(py)₂. With 2 py, 2 of the surface's own F have gone to new sites, and that state's energy includes this, on which the methods can differ much. By a learned potential, the surface with 2 py on its Ga atom is metastable by about 1.5 eV. In r²SCAN+rVV10 the vacancy can heal by 1.2 eV. The whole face can rebuild to a lower form. Its own record lists a doubt.", "r²SCAN+rVV10": 4.67, "HSE06-D3(BJ)": 4.3, "rev-vdW-DF2": 3.82, "RPBE": 1.4, "ωB97M-V": 4.62}, {"member": "α-AlF₃(01-12) at its fivefold site", "note": "[Al with 2 py] → [vacancy] + AlF₃(py)₂. In r²SCAN+rVV10 the last py's uptake costs energy. Only forms that hold it on this Al atom were counted, so that state may be a forced one, whose energy includes the cost of opening the site, or a lower form was missed. The bonds that tie the atom to the surface fall from 5 to 4. By a learned potential, the surface with 2 py on its Al atom is metastable by about 2.7 eV. In r²SCAN+rVV10 the vacancy can heal by 0.7 eV.", "r²SCAN+rVV10": 4.29, "HSE06-D3(BJ)": 3.85, "rev-vdW-DF2": 3.49, "RPBE": 0.99, "ωB97M-V": 4.16}, {"member": "α-AlF₃(01-12) at its sixfold site", "note": "[Al with 2 py] → [vacancy] + AlF₃(py)₂. With 2 py, the Al atom has moved 2.8 Å from its site, and is already partly removed. By a learned potential, the surface with 2 py on its Al atom is metastable by about 1.4 eV. In r²SCAN+rVV10 the vacancy can heal by 0.8 eV.", "r²SCAN+rVV10": 5.33, "HSE06-D3(BJ)": 4.94, "rev-vdW-DF2": 4.57, "RPBE": 2.49, "ωB97M-V": 5.2}, {"member": "α-AlF₃(01-12) with one added AlF₃ unit", "note": "[Al with 2 py] → [vacancy] + AlF₃(py)₂. With 2 py, 1 of the surface's own F has gone to a new site, and that state's energy includes this, on which the methods can differ much. By a learned potential, the surface with 2 py on its Al atom is metastable by about 0.3 eV. Its own record lists a doubt.", "r²SCAN+rVV10": 3.82, "HSE06-D3(BJ)": 3.52, "rev-vdW-DF2": 3.21, "ωB97M-V": 3.75}, {"member": "α-AlF₃(11-20)", "note": "[Al with 2 py] → [vacancy] + AlF₃(py)₂. By a learned potential, the surface with 2 py on its Al atom is metastable by about 0.3 eV. In r²SCAN+rVV10 the vacancy can heal by 0.9 eV.", "r²SCAN+rVV10": 5.07, "HSE06-D3(BJ)": 4.65, "rev-vdW-DF2": 4.13, "RPBE": 1.35, "ωB97M-V": 4.92}, {"member": "β-PbF₂(111)", "note": "[Pb with 2 py] → [vacancy] + PbF₂(py)₂. With 2 py, 1 of the surface's own F has gone to a new site, and that state's energy includes this, on which the methods can differ much. By a learned potential, the surface with 2 py on its Pb atom is metastable by about 0.2 eV. The whole face can rebuild to a lower form. Its own record lists a doubt.", "r²SCAN+rVV10": 2.63, "HSE06-D3(BJ)": 2.87, "rev-vdW-DF2": 2.59, "RPBE": 0.66, "ωB97M-V": 2.79}, {"member": "β-ZrF₄(-111)", "note": "[Zr with 2 py] → [vacancy] + ZrF₄(py)₂. With 2 py, 1 of the surface's own F has gone to a new site, and that state's energy includes this, on which the methods can differ much. By a learned potential, the surface with 2 py on its Zr atom is metastable by about 0.3 eV.", "r²SCAN+rVV10": 3.0, "HSE06-D3(BJ)": 2.65, "rev-vdW-DF2": 2.13, "ωB97M-V": 3.0}, {"member": "β-ZrF₄(100)", "note": "[Zr with 2 py] → [vacancy] + ZrF₄(py)₂.", "r²SCAN+rVV10": 4.25, "HSE06-D3(BJ)": 3.72, "rev-vdW-DF2": 3.07, "RPBE": -0.37, "ωB97M-V": 4.3}, {"member": "β-ZrF₄(100) with one added ZrF₄ unit", "note": "[Zr with 2 py] → [vacancy] + ZrF₄(py)₂. It starts from a rebuilt surface, 0.06 eV below the prepared one in r²SCAN+rVV10, in which the Zr atom has 6 F as neighbours. HSE06-D3(BJ), rev-vdW-DF2 and above all RPBE put the prepared surface below the rebuilt one, which shifts their values wherever only one side is rebuilt. With 2 py, 1 of the surface's own F has gone to a new site, and that state's energy includes this, on which the methods can differ much.", "r²SCAN+rVV10": 3.14, "HSE06-D3(BJ)": 2.75, "rev-vdW-DF2": 2.25, "ωB97M-V": 3.14}]}, {"quantity": "the energy of the whole removal from this site, in eV", "methods_and_checks": ["A model of a step in thermal atomic layer etching. Materials and reagents are varied systematically, so this pair needn't be a known or workable etch. Each value is the energy of its equation's right side less the left, so a large positive one is a very unfavourable step. What isn't in square brackets is a gas. Each gas is the one written molecule, though some would condense or form dimers, as those of Al and Ga do strongly. Plane-wave PAW DFT, with no zero-point terms. Learned potentials proposed the structures, r²SCAN+rVV10 converged them, and any other method is a single point on those. RPBE has no dispersion term, so can put a state that dispersion binds, as it does a large adsorbed molecule, far too high. This sort of step hasn't been checked against measurements on surfaces. With two or more ligands on the atom, one search alone can miss a far lower form. "], "members": [{"member": "BaF₂(111)", "note": "[surface] + 2 pyridine → [vacancy] + BaF₂(py)₂.", "r²SCAN+rVV10": 4.54, "HSE06-D3(BJ)": 4.48, "rev-vdW-DF2": 4.16, "RPBE": 3.59, "ωB97M-V": 4.7}, {"member": "CaF₂(111)", "note": "[surface] + 2 pyridine → [vacancy] + CaF₂(py)₂.", "r²SCAN+rVV10": 4.5, "HSE06-D3(BJ)": 4.42, "rev-vdW-DF2": 4.0, "RPBE": 3.28, "ωB97M-V": 4.59}, {"member": "CdF₂(111)", "note": "[surface] + 2 pyridine → [vacancy] + CdF₂(py)₂.", "r²SCAN+rVV10": 2.87, "HSE06-D3(BJ)": 2.43, "rev-vdW-DF2": 2.13, "RPBE": 1.31, "ωB97M-V": 2.86}, {"member": "GaF₃(01-12) at its fivefold site", "note": "[surface] + 2 pyridine → [vacancy] + GaF₃(py)₂. In r²SCAN+rVV10 the vacancy can heal by 1.1 eV.", "HSE06-D3(BJ)": 1.65, "rev-vdW-DF2": 1.28, "RPBE": 0.55, "ωB97M-V": 1.88}, {"member": "HfF₄(100)", "note": "[surface] + 2 pyridine → [vacancy] + HfF₄(py)₂.", "r²SCAN+rVV10": 1.37, "HSE06-D3(BJ)": 1.11, "rev-vdW-DF2": 0.69, "RPBE": -0.37, "ωB97M-V": 1.4}, {"member": "HfF₄(100) with one added HfF₄ unit", "note": "[surface] + 2 pyridine → [vacancy] + HfF₄(py)₂. It starts from a rebuilt surface, 0.09 eV below the prepared one in r²SCAN+rVV10, in which the Hf atom has 6 F as neighbours. HSE06-D3(BJ), rev-vdW-DF2 and above all RPBE put the prepared surface below the rebuilt one, which shifts their values wherever only one side is rebuilt.", "r²SCAN+rVV10": -0.07, "ωB97M-V": -0.02}, {"member": "InF₃(01-12)", "note": "[surface] + 2 pyridine → [vacancy] + InF₃(py)₂.", "r²SCAN+rVV10": 1.98, "HSE06-D3(BJ)": 1.72, "rev-vdW-DF2": 1.29, "RPBE": 0.64, "ωB97M-V": 1.89}, {"member": "LaF₃(0001)", "note": "[surface] + 2 pyridine → [vacancy] + LaF₃(py)₂.", "r²SCAN+rVV10": 4.34, "HSE06-D3(BJ)": 3.91, "rev-vdW-DF2": 3.47, "RPBE": 1.73, "ωB97M-V": 4.48}, {"member": "LiF(100)", "note": "[surface] + 2 pyridine → [vacancy] + LiF(py)₂.", "r²SCAN+rVV10": 2.41, "HSE06-D3(BJ)": 2.43, "rev-vdW-DF2": 2.11, "RPBE": 1.81, "ωB97M-V": 2.33}, {"member": "MgF₂(110)", "note": "[surface] + 2 pyridine → [vacancy] + MgF₂(py)₂. In r²SCAN+rVV10 the vacancy can heal by 1.0 eV.", "r²SCAN+rVV10": 3.57, "HSE06-D3(BJ)": 3.39, "rev-vdW-DF2": 3.03, "RPBE": 2.46, "ωB97M-V": 3.41}, {"member": "NiF₂(110)", "note": "[surface] + 2 pyridine → [vacancy] + NiF₂(py)₂. In r²SCAN+rVV10 another spin of NiF₂(py)₂ lies within 0.3 eV, which the other methods didn't calculate and may prefer. The Ni ion's spin changes, on which methods differ much. In r²SCAN+rVV10 the vacancy can heal by 0.9 eV. HSE06-D3(BJ) and rev-vdW-DF2 are less sure here. Its own record lists a doubt.", "r²SCAN+rVV10": 2.56, "HSE06-D3(BJ)": 2.55, "rev-vdW-DF2": 1.0, "RPBE": 0.67, "ωB97M-V": 2.89}, {"member": "ScF₃(100) at its fivefold site", "note": "[surface] + 2 pyridine → [vacancy] + ScF₃(py)₂. In r²SCAN+rVV10 the vacancy can heal by 0.5 eV. Its own record lists a doubt.", "r²SCAN+rVV10": 2.32, "HSE06-D3(BJ)": 2.91, "rev-vdW-DF2": 2.28, "RPBE": 2.7, "ωB97M-V": 2.41}, {"member": "ScF₃(100) at its sixfold site", "note": "[surface] + 2 pyridine → [vacancy] + ScF₃(py)₂. Its own record lists a doubt.", "r²SCAN+rVV10": 1.85, "HSE06-D3(BJ)": 2.46, "rev-vdW-DF2": 1.84, "RPBE": 2.33, "ωB97M-V": 1.91}, {"member": "SnF₄(001)", "note": "[surface] + 2 pyridine → [vacancy] + SnF₄(py)₂.", "r²SCAN+rVV10": 1.79, "HSE06-D3(BJ)": 1.52, "rev-vdW-DF2": 0.85, "RPBE": -0.12, "ωB97M-V": 1.67}, {"member": "SrF₂(111)", "note": "[surface] + 2 pyridine → [vacancy] + SrF₂(py)₂. Its own record lists a doubt.", "r²SCAN+rVV10": 4.98, "HSE06-D3(BJ)": 4.82, "rev-vdW-DF2": 4.49, "RPBE": 3.7, "ωB97M-V": 5.03}, {"member": "YF₃(010)", "note": "[surface] + 2 pyridine → [vacancy] + YF₃(py)₂.", "r²SCAN+rVV10": 3.97, "HSE06-D3(BJ)": 3.46, "rev-vdW-DF2": 3.17, "RPBE": 1.67, "ωB97M-V": 4.09}, {"member": "ZnF₂(110)", "note": "[surface] + 2 pyridine → [vacancy] + ZnF₂(py)₂. In r²SCAN+rVV10 the vacancy can heal by 0.7 eV.", "r²SCAN+rVV10": 1.84, "HSE06-D3(BJ)": 1.55, "rev-vdW-DF2": 1.22, "RPBE": 0.56, "ωB97M-V": 1.77}, {"member": "amorphous AlF₃", "note": "[surface] + 2 pyridine → [vacancy] + AlF₃(py)₂. Its own record lists a doubt.", "r²SCAN+rVV10": 1.49, "HSE06-D3(BJ)": 1.19, "RPBE": 0.49, "ωB97M-V": 1.42}, {"member": "amorphous AlOF", "note": "[surface] + 2 pyridine → [vacancy] + AlF₃(py)₂. It starts from a rebuilt surface, 0.21 eV below the prepared one in r²SCAN+rVV10, in which the Al atom has 4 F and 2 O as neighbours. An O and an F have also traded sites about 5 Å from that atom, which gives 0.05 eV of that gain. Around the vacancy, 1 of the surface's own O has changed site. That state's energy includes this, on which the methods can differ much. In r²SCAN+rVV10 the vacancy can heal by 0.8 eV. Its own record lists a doubt.", "r²SCAN+rVV10": 2.66, "HSE06-D3(BJ)": 2.5, "rev-vdW-DF2": 1.99, "RPBE": 0.86, "ωB97M-V": 2.64}, {"member": "amorphous Al₂O₃ with 7.2 F per nm²", "note": "[surface] + 2 pyridine → [vacancy] + AlF₃(py)₂. The whole face can rebuild to a lower form. Its own record lists a doubt.", "r²SCAN+rVV10": 0.42, "rev-vdW-DF2": 0.16, "RPBE": -0.18}, {"member": "amorphous HfF₄", "note": "[surface] + 2 pyridine → [vacancy] + HfF₄(py)₂. Its own record lists a doubt.", "r²SCAN+rVV10": 0.72, "HSE06-D3(BJ)": 0.6, "rev-vdW-DF2": 0.22, "RPBE": -0.46, "ωB97M-V": 0.77}, {"member": "amorphous HfOF₂", "note": "[surface] + 2 pyridine → [vacancy] + HfF₄(py)₂. It starts from a rebuilt surface, 0.24 eV below the prepared one in r²SCAN+rVV10, in which the Hf atom has moved 2.1 Å and has 6 F and 1 O as neighbours. Its own record lists a doubt.", "r²SCAN+rVV10": 0.91, "HSE06-D3(BJ)": 0.52, "rev-vdW-DF2": 0.25, "ωB97M-V": 1.0}, {"member": "amorphous HfO₂ with 6.7 F per nm²", "note": "[surface] + 2 pyridine → [vacancy] + HfF₄(py)₂. It starts from a rebuilt surface, 0.21 eV below the prepared one in r²SCAN+rVV10, in which the Hf atom has 5 F and 1 O as neighbours. An O and an F beside that atom have traded sites. Around the vacancy, 1 of the surface's own O has changed site. That state's energy includes this, on which the methods can differ much. The whole face can rebuild to a lower form. Its own record lists a doubt.", "r²SCAN+rVV10": 2.25, "HSE06-D3(BJ)": 2.15, "rev-vdW-DF2": 1.63, "RPBE": 0.8, "ωB97M-V": 2.38}, {"member": "amorphous ZrF₄", "note": "[surface] + 2 pyridine → [vacancy] + ZrF₄(py)₂. Its own record lists a doubt.", "r²SCAN+rVV10": 0.82, "ωB97M-V": 0.81}, {"member": "fluorinated bixbyite In₂O₃(111), with 3.4 F per nm²", "note": "[surface] + 2 pyridine → [vacancy] + InF₃(py)₂.", "r²SCAN+rVV10": 3.77, "HSE06-D3(BJ)": 3.48, "rev-vdW-DF2": 2.99, "RPBE": 2.02, "ωB97M-V": 3.89}, {"member": "fluorinated bixbyite Y₂O₃(111), with 3.1 F per nm²", "note": "[surface] + 2 pyridine → [vacancy] + YF₃(py)₂.", "r²SCAN+rVV10": 5.97, "HSE06-D3(BJ)": 5.8, "rev-vdW-DF2": 5.24, "RPBE": 4.0, "ωB97M-V": 6.27}, {"member": "fluorinated monoclinic HfO₂(-111), with 18.3 F per nm²", "note": "[surface] + 2 pyridine → [vacancy] + HfF₄(py)₂. It starts from a rebuilt surface, 1.19 eV below the prepared one in r²SCAN+rVV10, in which the Hf atom has already come out onto the surface, 6.3 Å from its site, and has 6 F as neighbours. An O and an F have also traded sites 8 Å from that atom, which gives 0.2 eV of that gain. The whole face can rebuild to a lower form. Its own record lists a doubt.", "r²SCAN+rVV10": 0.5, "HSE06-D3(BJ)": 0.47, "rev-vdW-DF2": 0.18, "ωB97M-V": 0.58}, {"member": "fluorinated monoclinic ZrO₂(-111), with 18.0 F per nm²", "note": "[surface] + 2 pyridine → [vacancy] + ZrF₄(py)₂. It starts from a rebuilt surface, 0.85 eV below the prepared one in r²SCAN+rVV10, in which the Zr atom has already come out onto the surface, 6.4 Å from its site, and has 6 F as neighbours. An O and an F have also traded sites 8 Å from that atom, which gives 0.2 eV of that gain. The whole face can rebuild to a lower form. Its own record lists a doubt.", "HSE06-D3(BJ)": 0.45, "rev-vdW-DF2": 0.19, "RPBE": -0.19, "ωB97M-V": 0.54}, {"member": "fluorinated rutile SnO₂(110), with 9.3 F per nm²", "note": "[surface] + 2 pyridine → [vacancy] + SnF₄(py)₂. Its own record lists a doubt.", "r²SCAN+rVV10": 3.19, "HSE06-D3(BJ)": 3.21, "rev-vdW-DF2": 2.26, "ωB97M-V": 3.36}, {"member": "fluorinated wurtzite ZnO(10-10), with 11.9 F per nm²", "note": "[surface] + 2 pyridine → [vacancy] + ZnF₂(py)₂. Around the vacancy, 1 of the surface's own O has changed site. That state's energy includes this, on which the methods can differ much. The whole face can rebuild to a lower form. Its own record lists a doubt.", "r²SCAN+rVV10": 0.57, "HSE06-D3(BJ)": 0.55, "ωB97M-V": 0.59}, {"member": "fluorinated α-Al₂O₃(0001), with 10.2 F per nm²", "note": "[surface] + 2 pyridine → [vacancy] + AlF₃(py)₂. It starts from a rebuilt surface, 0.97 eV below the prepared one in r²SCAN+rVV10, in which the Al atom has moved 5.5 Å and has 3 F and 3 O as neighbours. Its own record lists a doubt.", "r²SCAN+rVV10": 1.55, "HSE06-D3(BJ)": 1.55, "rev-vdW-DF2": 1.29, "RPBE": 0.93, "ωB97M-V": 1.53}, {"member": "fluorinated α-Al₂O₃(0001), with 15.3 F per nm²", "note": "[surface] + 2 pyridine → [vacancy] + AlF₃(py)₂. Its own record lists a doubt.", "HSE06-D3(BJ)": 1.87, "rev-vdW-DF2": 1.41, "ωB97M-V": 1.89}, {"member": "fluorinated β-Ga₂O₃(010), with 11.6 F per nm²", "note": "[surface] + 2 pyridine → [vacancy] + GaF₃(py)₂. In r²SCAN+rVV10 the vacancy can heal by 1.2 eV. The whole face can rebuild to a lower form. Its own record lists a doubt.", "r²SCAN+rVV10": 2.17, "HSE06-D3(BJ)": 1.77, "rev-vdW-DF2": 1.52, "ωB97M-V": 2.24}, {"member": "α-AlF₃(01-12) at its fivefold site", "note": "[surface] + 2 pyridine → [vacancy] + AlF₃(py)₂. In r²SCAN+rVV10 the vacancy can heal by 0.7 eV.", "r²SCAN+rVV10": 2.79, "HSE06-D3(BJ)": 2.5, "rev-vdW-DF2": 2.16, "RPBE": 1.3, "ωB97M-V": 2.69}, {"member": "α-AlF₃(01-12) at its sixfold site", "note": "[surface] + 2 pyridine → [vacancy] + AlF₃(py)₂. In r²SCAN+rVV10 the vacancy can heal by 0.8 eV.", "r²SCAN+rVV10": 2.86, "HSE06-D3(BJ)": 2.56, "rev-vdW-DF2": 2.21, "RPBE": 1.38, "ωB97M-V": 2.75}, {"member": "α-AlF₃(01-12) with one added AlF₃ unit", "note": "[surface] + 2 pyridine → [vacancy] + AlF₃(py)₂. Its own record lists a doubt.", "r²SCAN+rVV10": 0.61, "HSE06-D3(BJ)": 0.46, "rev-vdW-DF2": 0.25, "RPBE": -0.12, "ωB97M-V": 0.54}, {"member": "α-AlF₃(11-20)", "note": "[surface] + 2 pyridine → [vacancy] + AlF₃(py)₂. In r²SCAN+rVV10 the vacancy can heal by 0.9 eV.", "r²SCAN+rVV10": 1.38, "HSE06-D3(BJ)": 1.17, "RPBE": 0.3, "ωB97M-V": 1.28}, {"member": "β-PbF₂(111)", "note": "[surface] + 2 pyridine → [vacancy] + PbF₂(py)₂. The whole face can rebuild to a lower form. Its own record lists a doubt.", "r²SCAN+rVV10": 1.22, "HSE06-D3(BJ)": 1.72, "rev-vdW-DF2": 1.89, "RPBE": 2.12, "ωB97M-V": 1.37}, {"member": "β-ZrF₄(-111)", "note": "[surface] + 2 pyridine → [vacancy] + ZrF₄(py)₂.", "r²SCAN+rVV10": 0.59, "HSE06-D3(BJ)": 0.4, "rev-vdW-DF2": 0.12, "RPBE": -0.56, "ωB97M-V": 0.58}, {"member": "β-ZrF₄(100)", "note": "[surface] + 2 pyridine → [vacancy] + ZrF₄(py)₂.", "r²SCAN+rVV10": 1.3, "HSE06-D3(BJ)": 1.08, "rev-vdW-DF2": 0.66, "ωB97M-V": 1.33}, {"member": "β-ZrF₄(100) with one added ZrF₄ unit", "note": "[surface] + 2 pyridine → [vacancy] + ZrF₄(py)₂. It starts from a rebuilt surface, 0.06 eV below the prepared one in r²SCAN+rVV10, in which the Zr atom has 6 F as neighbours. HSE06-D3(BJ), rev-vdW-DF2 and above all RPBE put the prepared surface below the rebuilt one, which shifts their values wherever only one side is rebuilt.", "r²SCAN+rVV10": -0.05, "rev-vdW-DF2": -0.7, "ωB97M-V": -0.05}]}, {"quantity": "the energy of the whole removal from the bulk crystal, in eV", "methods_and_checks": ["A model of a step in thermal atomic layer etching. Materials and reagents are varied systematically, so this pair needn't be a known or workable etch. Each value is the energy of its equation's right side less the left, so a large positive one is a very unfavourable step. What isn't in square brackets is a gas. Each gas is the one written molecule, though some would condense or form dimers, as those of Al and Ga do strongly. Plane-wave PAW DFT, with no zero-point terms. Learned potentials proposed the structures, r²SCAN+rVV10 converged them, and any other method is a single point on those. RPBE has no dispersion term, so can put a state that dispersion binds, as it does a large adsorbed molecule, far too high. This sort of step hasn't been checked against measurements on surfaces. With two or more ligands on the atom, one search alone can miss a far lower form. "], "members": [{"member": "BaF₂(111)", "note": "[Ba's share of the crystal] + 2 pyridine → BaF₂(py)₂. It doesn't depend on the face.", "r²SCAN+rVV10": 2.59, "HSE06-D3(BJ)": 2.63, "rev-vdW-DF2": 2.35, "RPBE": 2.08, "ωB97M-V": 2.66}, {"member": "CaF₂(111)", "note": "[Ca's share of the crystal] + 2 pyridine → CaF₂(py)₂. It doesn't depend on the face.", "r²SCAN+rVV10": 2.57, "HSE06-D3(BJ)": 2.53, "rev-vdW-DF2": 2.2, "RPBE": 1.73, "ωB97M-V": 2.53}, {"member": "CdF₂(111)", "note": "[Cd's share of the crystal] + 2 pyridine → CdF₂(py)₂. It doesn't depend on the face.", "r²SCAN+rVV10": 1.4, "HSE06-D3(BJ)": 1.16, "rev-vdW-DF2": 0.88, "RPBE": 0.41, "ωB97M-V": 1.34}, {"member": "GaF₃(01-12) at its fivefold site", "note": "[Ga's share of the crystal] + 2 pyridine → GaF₃(py)₂. It doesn't depend on the face.", "r²SCAN+rVV10": 0.13, "HSE06-D3(BJ)": -0.05, "rev-vdW-DF2": -0.24, "RPBE": -0.59, "ωB97M-V": 0.09}, {"member": "HfF₄(100)", "note": "[Hf's share of the crystal] + 2 pyridine → HfF₄(py)₂. It doesn't depend on the face.", "r²SCAN+rVV10": 0.45, "rev-vdW-DF2": -0.03, "RPBE": -0.69}, {"member": "HfF₄(100) with one added HfF₄ unit", "note": "[Hf's share of the crystal] + 2 pyridine → HfF₄(py)₂. It doesn't depend on the face.", "r²SCAN+rVV10": 0.45, "rev-vdW-DF2": -0.03, "RPBE": -0.69}, {"member": "InF₃(01-12)", "note": "[In's share of the crystal] + 2 pyridine → InF₃(py)₂. It doesn't depend on the face.", "r²SCAN+rVV10": 0.79, "HSE06-D3(BJ)": 0.64, "RPBE": 0.09, "ωB97M-V": 0.72}, {"member": "LaF₃(0001)", "note": "[La's share of the crystal] + 2 pyridine → LaF₃(py)₂. It doesn't depend on the face.", "r²SCAN+rVV10": 2.6, "HSE06-D3(BJ)": 2.44, "rev-vdW-DF2": 2.08, "RPBE": 1.06, "ωB97M-V": 2.71}, {"member": "LiF(100)", "note": "[Li's share of the crystal] + 2 pyridine → LiF(py)₂. It doesn't depend on the face.", "r²SCAN+rVV10": 1.25, "HSE06-D3(BJ)": 1.33, "rev-vdW-DF2": 1.05, "RPBE": 0.9, "ωB97M-V": 1.19}, {"member": "MgF₂(110)", "note": "[Mg's share of the crystal] + 2 pyridine → MgF₂(py)₂. It doesn't depend on the face.", "r²SCAN+rVV10": 1.73, "HSE06-D3(BJ)": 1.68, "rev-vdW-DF2": 1.42, "RPBE": 1.13, "ωB97M-V": 1.63}, {"member": "NiF₂(110)", "note": "[Ni's share of the crystal] + 2 pyridine → NiF₂(py)₂. In r²SCAN+rVV10 another spin of NiF₂(py)₂ lies within 0.3 eV, which the other methods didn't calculate and may prefer. The Ni ion's spin changes, on which methods differ much. It doesn't depend on the face. Its own record lists a doubt.", "r²SCAN+rVV10": 0.6, "HSE06-D3(BJ)": 0.73, "rev-vdW-DF2": -0.52, "RPBE": -0.42, "ωB97M-V": 0.9}, {"member": "ScF₃(100) at its fivefold site", "note": "[Sc's share of the crystal] + 2 pyridine → ScF₃(py)₂. It doesn't depend on the face. Its own record lists a doubt.", "r²SCAN+rVV10": 1.04, "HSE06-D3(BJ)": 1.08, "rev-vdW-DF2": 0.77, "RPBE": 0.61, "ωB97M-V": 1.1}, {"member": "ScF₃(100) at its sixfold site", "note": "[Sc's share of the crystal] + 2 pyridine → ScF₃(py)₂. It doesn't depend on the face. Its own record lists a doubt.", "r²SCAN+rVV10": 1.04, "HSE06-D3(BJ)": 1.08, "rev-vdW-DF2": 0.77, "RPBE": 0.61, "ωB97M-V": 1.1}, {"member": "SnF₄(001)", "note": "[Sn's share of the crystal] + 2 pyridine → SnF₄(py)₂. It doesn't depend on the face.", "r²SCAN+rVV10": -0.64, "rev-vdW-DF2": -0.96, "RPBE": -1.29, "ωB97M-V": -0.66}, {"member": "SrF₂(111)", "note": "[Sr's share of the crystal] + 2 pyridine → SrF₂(py)₂. It doesn't depend on the face. Its own record lists a doubt.", "r²SCAN+rVV10": 2.82, "HSE06-D3(BJ)": 2.76, "rev-vdW-DF2": 2.47, "RPBE": 1.94, "ωB97M-V": 2.79}, {"member": "YF₃(010)", "note": "[Y's share of the crystal] + 2 pyridine → YF₃(py)₂. It doesn't depend on the face.", "r²SCAN+rVV10": 2.22, "HSE06-D3(BJ)": 1.98, "rev-vdW-DF2": 1.69, "ωB97M-V": 2.25}, {"member": "ZnF₂(110)", "note": "[Zn's share of the crystal] + 2 pyridine → ZnF₂(py)₂. It doesn't depend on the face.", "r²SCAN+rVV10": 0.66, "HSE06-D3(BJ)": 0.54, "rev-vdW-DF2": 0.3, "RPBE": 0.01, "ωB97M-V": 0.64}, {"member": "α-AlF₃(01-12) at its fivefold site", "note": "[Al's share of the crystal] + 2 pyridine → AlF₃(py)₂. It doesn't depend on the face.", "r²SCAN+rVV10": 0.53, "HSE06-D3(BJ)": 0.4, "rev-vdW-DF2": 0.23, "RPBE": -0.12}, {"member": "α-AlF₃(01-12) at its sixfold site", "note": "[Al's share of the crystal] + 2 pyridine → AlF₃(py)₂. It doesn't depend on the face.", "r²SCAN+rVV10": 0.53, "HSE06-D3(BJ)": 0.4, "rev-vdW-DF2": 0.23, "RPBE": -0.12}, {"member": "α-AlF₃(01-12) with one added AlF₃ unit", "note": "[Al's share of the crystal] + 2 pyridine → AlF₃(py)₂. It doesn't depend on the face. Its own record lists a doubt.", "r²SCAN+rVV10": 0.53, "HSE06-D3(BJ)": 0.4, "rev-vdW-DF2": 0.23, "RPBE": -0.12}, {"member": "α-AlF₃(11-20)", "note": "[Al's share of the crystal] + 2 pyridine → AlF₃(py)₂. It doesn't depend on the face.", "r²SCAN+rVV10": 0.53, "HSE06-D3(BJ)": 0.4, "rev-vdW-DF2": 0.23, "RPBE": -0.12}, {"member": "β-PbF₂(111)", "note": "[Pb's share of the crystal] + 2 pyridine → PbF₂(py)₂. It doesn't depend on the face. Its own record lists a doubt.", "HSE06-D3(BJ)": 0.98, "rev-vdW-DF2": 0.86, "RPBE": 0.59, "ωB97M-V": 1.0}, {"member": "β-ZrF₄(-111)", "note": "[Zr's share of the crystal] + 2 pyridine → ZrF₄(py)₂. It doesn't depend on the face.", "r²SCAN+rVV10": 0.44, "HSE06-D3(BJ)": 0.27, "rev-vdW-DF2": -0.02, "RPBE": -0.7, "ωB97M-V": 0.46}, {"member": "β-ZrF₄(100)", "note": "[Zr's share of the crystal] + 2 pyridine → ZrF₄(py)₂. It doesn't depend on the face.", "r²SCAN+rVV10": 0.44, "HSE06-D3(BJ)": 0.27, "rev-vdW-DF2": -0.02, "RPBE": -0.7, "ωB97M-V": 0.46}, {"member": "β-ZrF₄(100) with one added ZrF₄ unit", "note": "[Zr's share of the crystal] + 2 pyridine → ZrF₄(py)₂. It doesn't depend on the face.", "r²SCAN+rVV10": 0.44, "HSE06-D3(BJ)": 0.27, "rev-vdW-DF2": -0.02, "RPBE": -0.7, "ωB97M-V": 0.46}]}]}